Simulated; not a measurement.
{"series": "Wet etching by F⁻, with 3 further water molecules: MH₂–M′ in a ten-atom cage, as on a (100) face", "what_changes": "the elements", "about": "These values are gathered from the members' own records, and the series may have further members that aren't given here. A pair of members is compared in the methods that have both. The methods disagree on it if two put it in opposite orders, each by more than any stated margin, and it's otherwise too close to tell if one is within that margin. Signs are counted likewise. A percentage is null where the mean size is within the margin. Agreement between methods doesn't show that they're right.", "quantities": [{"quantity": "the free-energy barrier at 25 °C, in kJ/mol, as the largest rise from the separate reactants, their complex or an intermediate", "methods_and_checks": ["Each cluster is a free molecule, whose name gives the bond that breaks after a dash, or as atoms 1 and 2 of its SMILES, and one step's rate isn't a film's etch rate. The functionals' values are def2-TZVPD single points by PySCF 2.15.1, in SMD water unless another continuum is named, on B3LYP-D4's structures, which a learned potential proposed, and with B3LYP-D4's vibrations. Any CCSD(T) is Psi4 1.11's DLPNO, with MP2's correction to the basis limit and ωB97M-V's solvation. The separate reactants are the cluster alone, and the etchant with its waters, each at 1 mol/L but for water, which is pure. Every method's barrier is along the path whose top is the lowest found by ωB97M-V, though it may start from a minimum beside that path, and every method's highest free energy is on that same path, which needn't be the lowest by the other methods. These calculations missed their check against measurements. ωB97M-V's barriers are 13 kJ/mol (17%) off on average for molecules in water, and order 49 of 53 clearly different pairs rightly, but its differences are about as far off as the measured ones are large. Against films' etch rates it's 27 kJ/mol (30%) off for Si, Ge and their compounds, and 44 (54%) too low for metals' oxides. It orders only 24 of 35 clear pairs of films rightly, and wrongly makes nitride faster than silica in dilute HF, and Ge slower than Si in H₂O₂."], "members": [{"member": "SiH₂–Si on an edge of a ten-atom cage cut from silicon and capped with H, as on a (100) face", "note": "Direct.", "ωB97M-V": 94.3, "PBE0-D3(BJ)": 104.0, "r²SCAN-D4": 92.4, "LC-ωPBE-D3(BJ)": 116.6, "ωB97M-V in C-PCM": 88.7}, {"member": "SiH₂–Ge on an edge of a ten-atom cage cut from silicon and capped with H, as on a (100) face, with Si elsewhere", "note": "Associative.", "ωB97M-V": 85.3, "PBE0-D3(BJ)": 93.9, "r²SCAN-D4": 77.6, "LC-ωPBE-D3(BJ)": 107.7, "ωB97M-V in C-PCM": 77.5}, {"member": "GeH₂–Si on an edge of a ten-atom cage cut from silicon and capped with H, as on a (100) face, with Si elsewhere", "note": "Direct.", "ωB97M-V": 156.7, "PBE0-D3(BJ)": 161.2, "r²SCAN-D4": 155.5, "LC-ωPBE-D3(BJ)": 176.9, "ωB97M-V in C-PCM": 157.0}, {"member": "GeH₂–Ge on an edge of a ten-atom cage cut from germanium and capped with H, as on a (100) face", "note": "Direct.", "ωB97M-V": 154.9, "PBE0-D3(BJ)": 159.4, "r²SCAN-D4": 142.2, "LC-ωPBE-D3(BJ)": 172.0, "ωB97M-V in C-PCM": 150.9}], "agreement": {"margin": 4.0, "all methods": {"on_each_member's_sign": {"agree": 4, "disagree": 0}, "on_each_pair's_order": {"agree": 5, "disagree": 0, "too_close_to_tell": 1}}, "PBE0-D3(BJ) against ωB97M-V": {"on_each_member's_sign": {"agree": 4, "disagree": 0}, "on_each_pair's_order": {"agree": 5, "disagree": 0, "too_close_to_tell": 1}, "mean_difference": 6.83, "mean_absolute_difference_as_percent_of_the_mean_size": 5.6, "mean_absolute_difference_in_changes_between_members_as_percent_of_their_mean_size": 7.2}, "r²SCAN-D4 against ωB97M-V": {"on_each_member's_sign": {"agree": 4, "disagree": 0}, "on_each_pair's_order": {"agree": 5, "disagree": 0, "too_close_to_tell": 1}, "mean_difference": -5.88, "mean_absolute_difference_as_percent_of_the_mean_size": 4.8, "mean_absolute_difference_in_changes_between_members_as_percent_of_their_mean_size": 14.7}, "LC-ωPBE-D3(BJ) against ωB97M-V": {"on_each_member's_sign": {"agree": 4, "disagree": 0}, "on_each_pair's_order": {"agree": 5, "disagree": 0, "too_close_to_tell": 1}, "mean_difference": 20.5, "mean_absolute_difference_as_percent_of_the_mean_size": 16.7, "mean_absolute_difference_in_changes_between_members_as_percent_of_their_mean_size": 6.6}, "ωB97M-V in C-PCM against ωB97M-V": {"on_each_member's_sign": {"agree": 4, "disagree": 0}, "on_each_pair's_order": {"agree": 5, "disagree": 0, "too_close_to_tell": 1}, "mean_difference": -4.27, "mean_absolute_difference_as_percent_of_the_mean_size": 3.6, "mean_absolute_difference_in_changes_between_members_as_percent_of_their_mean_size": 9.4}}}, {"quantity": "the path's highest free energy above the separate reactants at 25 °C, in kJ/mol", "methods_and_checks": ["Each cluster is a free molecule, whose name gives the bond that breaks after a dash, or as atoms 1 and 2 of its SMILES, and one step's rate isn't a film's etch rate. The functionals' values are def2-TZVPD single points by PySCF 2.15.1, in SMD water unless another continuum is named, on B3LYP-D4's structures, which a learned potential proposed, and with B3LYP-D4's vibrations. Any CCSD(T) is Psi4 1.11's DLPNO, with MP2's correction to the basis limit and ωB97M-V's solvation. The separate reactants are the cluster alone, and the etchant with its waters, each at 1 mol/L but for water, which is pure. Every method's barrier is along the path whose top is the lowest found by ωB97M-V, though it may start from a minimum beside that path, and every method's highest free energy is on that same path, which needn't be the lowest by the other methods. These calculations missed their check against measurements. ωB97M-V's barriers are 13 kJ/mol (17%) off on average for molecules in water, and order 49 of 53 clearly different pairs rightly, but its differences are about as far off as the measured ones are large. Against films' etch rates it's 27 kJ/mol (30%) off for Si, Ge and their compounds, and 44 (54%) too low for metals' oxides. It orders only 24 of 35 clear pairs of films rightly, and wrongly makes nitride faster than silica in dilute HF, and Ge slower than Si in H₂O₂."], "members": [{"member": "SiH₂–Si on an edge of a ten-atom cage cut from silicon and capped with H, as on a (100) face", "ωB97M-V": 94.3, "PBE0-D3(BJ)": 104.0, "r²SCAN-D4": 92.4, "LC-ωPBE-D3(BJ)": 116.6, "ωB97M-V in C-PCM": 88.7}, {"member": "SiH₂–Ge on an edge of a ten-atom cage cut from silicon and capped with H, as on a (100) face, with Si elsewhere", "ωB97M-V": 85.3, "PBE0-D3(BJ)": 93.9, "r²SCAN-D4": 77.6, "LC-ωPBE-D3(BJ)": 107.7, "ωB97M-V in C-PCM": 77.5}, {"member": "GeH₂–Si on an edge of a ten-atom cage cut from silicon and capped with H, as on a (100) face, with Si elsewhere", "ωB97M-V": 156.7, "PBE0-D3(BJ)": 161.2, "r²SCAN-D4": 155.5, "LC-ωPBE-D3(BJ)": 176.9, "ωB97M-V in C-PCM": 157.0}, {"member": "GeH₂–Ge on an edge of a ten-atom cage cut from germanium and capped with H, as on a (100) face", "ωB97M-V": 154.9, "PBE0-D3(BJ)": 159.4, "r²SCAN-D4": 142.2, "LC-ωPBE-D3(BJ)": 172.0, "ωB97M-V in C-PCM": 150.9}], "agreement": {"margin": 4.0, "all methods": {"on_each_member's_sign": {"agree": 4, "disagree": 0}, "on_each_pair's_order": {"agree": 5, "disagree": 0, "too_close_to_tell": 1}}, "PBE0-D3(BJ) against ωB97M-V": {"on_each_member's_sign": {"agree": 4, "disagree": 0}, "on_each_pair's_order": {"agree": 5, "disagree": 0, "too_close_to_tell": 1}, "mean_difference": 6.83, "mean_absolute_difference_as_percent_of_the_mean_size": 5.6, "mean_absolute_difference_in_changes_between_members_as_percent_of_their_mean_size": 7.2}, "r²SCAN-D4 against ωB97M-V": {"on_each_member's_sign": {"agree": 4, "disagree": 0}, "on_each_pair's_order": {"agree": 5, "disagree": 0, "too_close_to_tell": 1}, "mean_difference": -5.88, "mean_absolute_difference_as_percent_of_the_mean_size": 4.8, "mean_absolute_difference_in_changes_between_members_as_percent_of_their_mean_size": 14.7}, "LC-ωPBE-D3(BJ) against ωB97M-V": {"on_each_member's_sign": {"agree": 4, "disagree": 0}, "on_each_pair's_order": {"agree": 5, "disagree": 0, "too_close_to_tell": 1}, "mean_difference": 20.5, "mean_absolute_difference_as_percent_of_the_mean_size": 16.7, "mean_absolute_difference_in_changes_between_members_as_percent_of_their_mean_size": 6.6}, "ωB97M-V in C-PCM against ωB97M-V": {"on_each_member's_sign": {"agree": 4, "disagree": 0}, "on_each_pair's_order": {"agree": 5, "disagree": 0, "too_close_to_tell": 1}, "mean_difference": -4.27, "mean_absolute_difference_as_percent_of_the_mean_size": 3.6, "mean_absolute_difference_in_changes_between_members_as_percent_of_their_mean_size": 9.4}}}]}